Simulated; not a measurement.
{"formula": "Ra2AcNbO6", "space_group": "C2/m", "property": "effective masses", "method": {"name": "r²SCAN without spin–orbit coupling or phonons, as the bare bands' conductivity masses, averaged over each edge's carriers at 300 K", "program": "The DFT code and BoltzTraP2 26.3.1", "known_error": "In our tests against HSE06 with spin–orbit coupling, r²SCAN's mean masses were 8% off for the electrons of 12 semiconductors and 13% off for the holes of nine, which were mostly too light."}, "notes": ["A carrier's mass is the harmonic mean over directions.", "The distance to the next band is the least at one k-point, among the states within 0.1 eV of the edge.", "Spin–orbit coupling on its heavy atoms can change the masses markedly.", "Coordinates of k are in the reciprocal axes of the conventional cell.", "The remaining notes are on the crystal's structure and ground state.", "Nearly all the compounds of Ra from which the hull is built are copies of like elements' compounds, so a missing competing phase is likelier than usual.", "In a wide-gap oxide of Ti, V, Nb, Ta, Mo or W, the gap in r²SCAN is typically 0 to 15% below the measured edge of absorption, by our tests.", "With spin–orbit coupling a gap in r²SCAN is usually too narrow, so it needn't be nearer the real one than the gap without."], "structure": {"cell": {"a": 10.788, "b": 6.233, "c": 6.314, "beta": 125.14}, "sites": [["Ra", "4i", 0.2476, 0, 0.7422], ["Ac", "2a", 0, 0, 0], ["Nb", "2d", 0, 0.5, 0.5], ["O", "4i", 0.2772, 0, 0.2151], ["O", "8j", 0.0344, 0.2726, 0.3131]], "relaxed_in": "r²SCAN", "starting_structure": "a guess, made by putting other elements into another crystal's structure, with its cell estimated from like compounds, by learned potentials and a fit to DFT's volumes"}, "values": {"electron_mass_mₑ": 0.79, "electron_masses_by_direction_mₑ": {"along b": 0.56, "at 8° from c": 0.61, "at 8° from the normal to the bc plane": 2.6}, "electron_density_of_states_mass_mₑ": 0.99, "effective_density_of_conduction_states_at_300_K_per_cm3": 2.5e+19, "conduction_bottom_at": "zone-boundary point k = (1, 0, 0)", "distance_to_the_next_conduction_band_eV": 0.89, "hole_mass_mₑ": 1.8, "hole_masses_by_direction_mₑ": {"normal to the bc plane": 1.1, "along c": 2.1, "along b": 3.1}, "hole_density_of_states_mass_mₑ": 6.3, "effective_density_of_valence_states_at_300_K_per_cm3": 4e+20, "valence_top_at": "near k = (0.67, 0.27, −0.62)", "distance_to_the_next_valence_band_eV": 0.01}, "ground_state": {"method": "r²SCAN", "program": "dft", "energy_above_hull_meV_per_atom": 0, "magnetic_order": "none"}, "run_times": {"this_property": ["r²SCAN single point with band energies, 2 runs (10 atoms, 60 k-points): 6 s (bands at 1 k-point) and 12 s (bands at 88 k-points) on 4 vCPUs (AMD EPYC).", "r²SCAN single point with band energies, 4 runs (10 atoms, 60 k-points): from 13 s (bands at 320 k-points) to 15 s (bands at 262 k-points) on 16 vCPUs, summing to 57 s.", "BoltzTraP2, band interpolation and Boltzmann transport (10 atoms, 9 bands, 605 irreducible k-points): 13 s on 4 vCPUs (AMD EPYC).", "Together these used 17 vCPU-minutes."]}}